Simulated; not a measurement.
{"series": "Wet etching by F⁻, with 3 further water molecules: SiH–SiH₃, with SiH₃ or OSiH₃ on the centre", "what_changes": "the number of OSiH₃ groups on the centre", "about": "These values are gathered from the members' own records, and the series may have further members that aren't given here. A pair of members is compared in the methods that have both. The methods disagree on it if two put it in opposite orders, each by more than any stated margin, and it's otherwise too close to tell if one is within that margin. Signs are counted likewise. A percentage is null where the mean size is within the margin. Agreement between methods doesn't show that they're right.", "quantities": [{"quantity": "the free-energy barrier at 25 °C, in kJ/mol, as the largest rise from the separate reactants, their complex or an intermediate", "methods_and_checks": ["Each cluster is a free molecule, whose name gives the bond that breaks after a dash, or as atoms 1 and 2 of its SMILES, and one step's rate isn't a film's etch rate. The functionals' values are def2-TZVPD single points by PySCF 2.15.1, in SMD water unless another continuum is named, on B3LYP-D4's structures, which a learned potential proposed, and with B3LYP-D4's vibrations. Any CCSD(T) is Psi4 1.11's DLPNO, with MP2's correction to the basis limit and ωB97M-V's solvation. The separate reactants are the cluster alone, and the etchant with its waters, each at 1 mol/L but for water, which is pure. Every method's barrier is along the path whose top is the lowest found by ωB97M-V, though it may start from a minimum beside that path, and every method's highest free energy is on that same path, which needn't be the lowest by the other methods. These calculations missed their check against measurements. ωB97M-V's barriers are 13 kJ/mol (17%) off on average for molecules in water, and order 49 of 53 clearly different pairs rightly, but its differences are about as far off as the measured ones are large. Against films' etch rates it's 27 kJ/mol (30%) off for Si, Ge and their compounds, and 44 (54%) too low for metals' oxides. It orders only 24 of 35 clear pairs of films rightly, and wrongly makes nitride faster than silica in dilute HF, and Ge slower than Si in H₂O₂."], "members": [{"member": "SiH(SiH₃)₂–SiH₃", "note": "Associative.", "ωB97M-V": 109.8, "PBE0-D3(BJ)": 120.0, "r²SCAN-D4": 115.2, "LC-ωPBE-D3(BJ)": 131.1, "CCSD(T)": 126.1, "ωB97M-V in C-PCM": 103.0}, {"member": "SiH(OSiH₃)(SiH₃)–SiH₃", "note": "Associative. Its record lists a doubt.", "ωB97M-V": 63.6, "PBE0-D3(BJ)": 75.8, "r²SCAN-D4": 69.0, "LC-ωPBE-D3(BJ)": 87.9, "CCSD(T)": 80.2, "ωB97M-V in C-PCM": 59.9}, {"member": "SiH(OSiH₃)₂–SiH₃", "note": "Associative. Its record lists a doubt.", "ωB97M-V": 48.7, "PBE0-D3(BJ)": 61.6, "r²SCAN-D4": 55.6, "LC-ωPBE-D3(BJ)": 75.6, "CCSD(T)": 63.1, "ωB97M-V in C-PCM": 44.5}], "agreement": {"margin": 4.0, "all methods": {"on_each_member's_sign": {"agree": 3, "disagree": 0}, "on_each_pair's_order": {"agree": 3, "disagree": 0}}, "PBE0-D3(BJ) against ωB97M-V": {"on_each_member's_sign": {"agree": 3, "disagree": 0}, "on_each_pair's_order": {"agree": 3, "disagree": 0}, "mean_difference": 11.8, "mean_absolute_difference_as_percent_of_the_mean_size": 15.9, "mean_absolute_difference_in_changes_between_members_as_percent_of_their_mean_size": 4.4}, "r²SCAN-D4 against ωB97M-V": {"on_each_member's_sign": {"agree": 3, "disagree": 0}, "on_each_pair's_order": {"agree": 3, "disagree": 0}, "mean_difference": 5.9, "mean_absolute_difference_as_percent_of_the_mean_size": 8.0, "mean_absolute_difference_in_changes_between_members_as_percent_of_their_mean_size": 2.5}, "LC-ωPBE-D3(BJ) against ωB97M-V": {"on_each_member's_sign": {"agree": 3, "disagree": 0}, "on_each_pair's_order": {"agree": 3, "disagree": 0}, "mean_difference": 24.2, "mean_absolute_difference_as_percent_of_the_mean_size": 32.6, "mean_absolute_difference_in_changes_between_members_as_percent_of_their_mean_size": 9.2}, "CCSD(T) against ωB97M-V": {"on_each_member's_sign": {"agree": 3, "disagree": 0}, "on_each_pair's_order": {"agree": 3, "disagree": 0}, "mean_difference": 15.8, "mean_absolute_difference_as_percent_of_the_mean_size": 21.3, "mean_absolute_difference_in_changes_between_members_as_percent_of_their_mean_size": 3.6}, "ωB97M-V in C-PCM against ωB97M-V": {"on_each_member's_sign": {"agree": 3, "disagree": 0}, "on_each_pair's_order": {"agree": 3, "disagree": 0}, "mean_difference": -4.9, "mean_absolute_difference_as_percent_of_the_mean_size": 6.6, "mean_absolute_difference_in_changes_between_members_as_percent_of_their_mean_size": 5.1}}}, {"quantity": "the path's highest free energy above the separate reactants at 25 °C, in kJ/mol", "methods_and_checks": ["Each cluster is a free molecule, whose name gives the bond that breaks after a dash, or as atoms 1 and 2 of its SMILES, and one step's rate isn't a film's etch rate. The functionals' values are def2-TZVPD single points by PySCF 2.15.1, in SMD water unless another continuum is named, on B3LYP-D4's structures, which a learned potential proposed, and with B3LYP-D4's vibrations. Any CCSD(T) is Psi4 1.11's DLPNO, with MP2's correction to the basis limit and ωB97M-V's solvation. The separate reactants are the cluster alone, and the etchant with its waters, each at 1 mol/L but for water, which is pure. Every method's barrier is along the path whose top is the lowest found by ωB97M-V, though it may start from a minimum beside that path, and every method's highest free energy is on that same path, which needn't be the lowest by the other methods. These calculations missed their check against measurements. ωB97M-V's barriers are 13 kJ/mol (17%) off on average for molecules in water, and order 49 of 53 clearly different pairs rightly, but its differences are about as far off as the measured ones are large. Against films' etch rates it's 27 kJ/mol (30%) off for Si, Ge and their compounds, and 44 (54%) too low for metals' oxides. It orders only 24 of 35 clear pairs of films rightly, and wrongly makes nitride faster than silica in dilute HF, and Ge slower than Si in H₂O₂."], "members": [{"member": "SiH(SiH₃)₂–SiH₃", "ωB97M-V": 109.8, "PBE0-D3(BJ)": 120.0, "r²SCAN-D4": 115.2, "LC-ωPBE-D3(BJ)": 131.1, "CCSD(T)": 126.1, "ωB97M-V in C-PCM": 103.0}, {"member": "SiH(OSiH₃)(SiH₃)–SiH₃", "ωB97M-V": 63.6, "PBE0-D3(BJ)": 75.8, "r²SCAN-D4": 69.0, "LC-ωPBE-D3(BJ)": 87.9, "CCSD(T)": 80.2, "ωB97M-V in C-PCM": 59.9}, {"member": "SiH(OSiH₃)₂–SiH₃", "ωB97M-V": 48.7, "PBE0-D3(BJ)": 61.6, "r²SCAN-D4": 55.6, "LC-ωPBE-D3(BJ)": 75.6, "CCSD(T)": 63.1, "ωB97M-V in C-PCM": 44.5}], "agreement": {"margin": 4.0, "all methods": {"on_each_member's_sign": {"agree": 3, "disagree": 0}, "on_each_pair's_order": {"agree": 3, "disagree": 0}}, "PBE0-D3(BJ) against ωB97M-V": {"on_each_member's_sign": {"agree": 3, "disagree": 0}, "on_each_pair's_order": {"agree": 3, "disagree": 0}, "mean_difference": 11.8, "mean_absolute_difference_as_percent_of_the_mean_size": 15.9, "mean_absolute_difference_in_changes_between_members_as_percent_of_their_mean_size": 4.4}, "r²SCAN-D4 against ωB97M-V": {"on_each_member's_sign": {"agree": 3, "disagree": 0}, "on_each_pair's_order": {"agree": 3, "disagree": 0}, "mean_difference": 5.9, "mean_absolute_difference_as_percent_of_the_mean_size": 8.0, "mean_absolute_difference_in_changes_between_members_as_percent_of_their_mean_size": 2.5}, "LC-ωPBE-D3(BJ) against ωB97M-V": {"on_each_member's_sign": {"agree": 3, "disagree": 0}, "on_each_pair's_order": {"agree": 3, "disagree": 0}, "mean_difference": 24.2, "mean_absolute_difference_as_percent_of_the_mean_size": 32.6, "mean_absolute_difference_in_changes_between_members_as_percent_of_their_mean_size": 9.2}, "CCSD(T) against ωB97M-V": {"on_each_member's_sign": {"agree": 3, "disagree": 0}, "on_each_pair's_order": {"agree": 3, "disagree": 0}, "mean_difference": 15.8, "mean_absolute_difference_as_percent_of_the_mean_size": 21.3, "mean_absolute_difference_in_changes_between_members_as_percent_of_their_mean_size": 3.6}, "ωB97M-V in C-PCM against ωB97M-V": {"on_each_member's_sign": {"agree": 3, "disagree": 0}, "on_each_pair's_order": {"agree": 3, "disagree": 0}, "mean_difference": -4.9, "mean_absolute_difference_as_percent_of_the_mean_size": 6.6, "mean_absolute_difference_in_changes_between_members_as_percent_of_their_mean_size": 5.1}}}]}